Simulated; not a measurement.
{"series": "Adsorption of CCTBA on the hydroxylated (100) faces of Si and Ge", "what_changes": "the share of Ge", "about": "These values are gathered from the members' own records, and the series may have further members that aren't given here. A pair of members is compared in the methods that have both. The methods disagree on it if two put it in opposite orders, each by more than any stated margin, and it's otherwise too close to tell if one is within that margin. Signs are counted likewise. A percentage is null where the mean size is within the margin. Agreement between methods doesn't show that they're right.", "quantities": [{"quantity": "adsorption energy, in eV", "methods_and_checks": ["Plane-wave PAW DFT, with one adsorbate in a periodic slab's cell. A learned potential proposed the poses, r²SCAN+rVV10 relaxed the best, and the other functionals took its lowest structure, which they relaxed again on metals and left as it was elsewhere, so another form may be lower in them. Each value is for the lowest structure found in which the adsorbate stays whole, counted from the clean slab and the free adsorbate, and is negative for binding. A member that reacted in every start, or in effect in its lowest structure, is missing. Reactions weren't searched for and no barrier was calculated, so a member with no remark on a lower product may be only metastable too. Members can also differ in their cell, as each one's coverage shows, and unlike surfaces in their slab's thickness and in how fully they're ended."], "members": [{"member": "Si(100)-(2×1), with one OH and one H on each dimer, and every OH on the same side of the row", "note": "0.4 per nm²; hydrogen-bonded; counted from a metastable form of the clean slab; its class is unchecked against measurements", "r²SCAN+rVV10": -0.77, "rev-vdW-DF2": -0.7, "RPBE-D3": -0.68, "HSE06-D3": -0.83, "ωB97M-V": -0.81}, {"member": "Si₀.₅Ge₀.₅(100), with OH on each dimer's Si and H on its Ge, on alternate sides of the row", "note": "0.4 per nm²; hydrogen-bonded; its class is unchecked against measurements", "r²SCAN+rVV10": -0.83, "rev-vdW-DF2": -0.73, "RPBE-D3": -0.76, "HSE06-D3": -0.87, "ωB97M-V": -0.85}, {"member": "Ge(100)-(2×1), with one OH and one H on each dimer, and every OH on the same side of the row", "note": "0.8 per nm²; hydrogen-bonded; its class is unchecked against measurements", "r²SCAN+rVV10": -0.83, "rev-vdW-DF2": -0.72, "RPBE-D3": -0.73, "HSE06-D3": -0.89, "ωB97M-V": -0.86}], "agreement": {"margin": 0.05, "all methods": {"on_each_member's_sign": {"agree": 3, "disagree": 0}, "on_each_pair's_order": {"agree": 0, "disagree": 0, "too_close_to_tell": 3}}, "rev-vdW-DF2 against r²SCAN+rVV10": {"on_each_member's_sign": {"agree": 3, "disagree": 0}, "on_each_pair's_order": {"agree": 0, "disagree": 0, "too_close_to_tell": 3}, "mean_difference": 0.0933, "mean_absolute_difference_as_percent_of_the_mean_size": 11.5, "mean_absolute_difference_in_changes_between_members_as_percent_of_their_mean_size": null}, "RPBE-D3 against r²SCAN+rVV10": {"on_each_member's_sign": {"agree": 3, "disagree": 0}, "on_each_pair's_order": {"agree": 1, "disagree": 0, "too_close_to_tell": 2}, "mean_difference": 0.0867, "mean_absolute_difference_as_percent_of_the_mean_size": 10.7, "mean_absolute_difference_in_changes_between_members_as_percent_of_their_mean_size": null}, "HSE06-D3 against r²SCAN+rVV10": {"on_each_member's_sign": {"agree": 3, "disagree": 0}, "on_each_pair's_order": {"agree": 1, "disagree": 0, "too_close_to_tell": 2}, "mean_difference": -0.0533, "mean_absolute_difference_as_percent_of_the_mean_size": 6.6, "mean_absolute_difference_in_changes_between_members_as_percent_of_their_mean_size": null}, "ωB97M-V against r²SCAN+rVV10": {"on_each_member's_sign": {"agree": 3, "disagree": 0}, "on_each_pair's_order": {"agree": 0, "disagree": 0, "too_close_to_tell": 3}, "mean_difference": -0.03, "mean_absolute_difference_as_percent_of_the_mean_size": 3.7, "mean_absolute_difference_in_changes_between_members_as_percent_of_their_mean_size": null}}}]}